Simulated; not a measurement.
{"formula": "Cm2SiO4(CO3)", "space_group": "P-1", "property": "altermagnetism and spin splitting", "method": {"name": "r²SCAN", "program": "dft", "known_error": "Its classing of a given order agreed with a second analysis for all 137 antiferromagnets in our tests, so it is as sure as the calculated order and structure."}, "notes": ["The values leave out spin–orbit coupling.", "The remaining notes are on the crystal's structure and ground state.", "Nearly all the compounds of Cm from which the hull is built are copies of like elements' compounds, so a missing competing phase is likelier than usual.", "The gap in r²SCAN is typically 20 to 30% too narrow, by our tests.", "With spin–orbit coupling a gap in r²SCAN is usually too narrow, so it needn't be nearer the real one than the gap without.", "r²SCAN can choose the wrong magnetic order, or give one to a crystal that really has none."], "values": {"is_altermagnet": false, "largest_spin_moment_within_a_sphere_μB": 6.47}, "structure": {"cell": {"a": 6.616, "b": 6.666, "c": 6.86, "alpha": 94.15, "beta": 117.44, "gamma": 91.56}, "sites": [["Cm", "2i", 0.2195, 0.3591, 0.2944], ["Cm", "2i", 0.247, 0.0945, 0.7939], ["Si", "2i", 0.2487, 0.8499, 0.2703], ["C", "2i", 0.317, 0.5947, 0.7668], ["O", "2i", -0.0071, 0.2728, 0.9073], ["O", "2i", 0.174, 0.7249, 0.7528], ["O", "2i", 0.1661, 0.0213, 0.4012], ["O", "2i", 0.238, 0.4185, 0.6611], ["O", "2i", 0.4007, 0.6867, 0.4298], ["O", "2i", 0.3759, 0.9679, 0.1534], ["O", "2i", 0.4682, 0.3624, 0.1194]], "relaxed_in": "r²SCAN", "starting_structure": "a guess, made by putting other elements into another crystal's structure, with its cell estimated from like compounds, by learned potentials and a fit to DFT's volumes"}, "ground_state": {"method": "r²SCAN", "program": "dft", "energy_above_hull_meV_per_atom": 0, "magnetic_order": "antiferromagnetic"}, "notes_on_the_results": {"notes": ["In the calculated order, spins are opposed in all of the Cm2–Cm2 pairs at 3.58 Å and in all of the Cm1–Cm1 pairs at 3.80 Å. An element's sites are numbered as they come in the structure. The real crystal's pattern can be another.", "It isn't an altermagnet, since an inversion takes one spin's atoms to the other's, which makes the two spins' bands the same at every k-point. None of the orders that were searched is one."]}}